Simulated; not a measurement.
{"subject": "Segregation of Ni to the Σ9 (114)[1-10] symmetric tilt boundary of Rh (fcc)", "series": ["Guests at the Σ9 (114)[1-10] symmetric tilt boundary of Rh (fcc), in which the guest changes", "Ni at the grain boundaries of Rh (fcc), in which the boundary changes", "Ni at the Σ9 (114)[1-10] symmetric tilt boundary of fcc metals, in which the host changes"], "method": "Plane-wave PAW r²SCAN, at a cutoff of 480 eV, with no spin–orbit coupling, zero-point energy or entropy. The periodic cell has 216 sites and one guest for every 1.23 nm² of the boundary, 10.7 Å from its images. Its size is fixed, and its second boundary, whose atoms are held, is 12.3 Å away. The learned potential PET-MAD proposed forms at the boundary from 23 starts. r²SCAN relaxed 7 of those forms, mostly the likeliest to be lowest. The perfect crystal, in a cell of 108 sites, was searched likewise. The starts had the guest both on sites and in holes, and an atom that it replaces goes to the perfect crystal. A guest beside a vacancy wasn't tried, and a large one may lie lower there. Relaxations ran to 0.015 eV/Å, looser than the program's default, on 4 k-points with a Gaussian smearing of 0.25 eV. Each energy is a single point on 20 k-points, at a smearing of 0.15 eV, with a search for lower electronic states, extrapolated to no smearing. In those the program solves a few k-points and interpolates to the rest, which isn't its default, and the search's trials take a coarser mesh. The other cells' meshes are about as dense. The other methods are such single points on r²SCAN's lowest structures, scaled to their own volume of Rh: PBEsol (360 eV, lengths × 0.9943) and RPBE (360 eV, lengths × 1.0142). Neighbours are an element's atoms up to 1.25 times as far as its nearest. A segregation energy is a form's energy less that of the guest's lowest form in the perfect crystal, so a negative one means that the boundary binds it. Whether the guest would dissolve or precipitate isn't tested.", "known_errors": "In our tests on 14 cases in metals, twice the area moved the lowest segregation energy by 0.04 eV on average (6% of the mean size, and at most 0.20 eV), and the change in the work of separation by 0.05 eV on average (5% of the mean size, and at most 0.39 eV). Harder searches on other potentials found a form over 0.05 eV lower, in the bulk or at the boundary, in none of 40 random cases, and on the faces in 1 of 40.", "lab_check": "This sort missed its lab check, of segregation energies in metals. Differences between guests' enthalpies in one metal were off by 0.43 eV, or 139% of their measured size. The median of three of our higher-energy boundaries stood for a polycrystal. Ours is the lowest site's energy at 0 K, while a measurement is made hot, and averages over many sites.", "clean_boundary": {"method": "r²SCAN", "crystal": "fcc", "sigma": 9, "disorientation_deg": 38.94, "energy_J_m2": 1.258, "excess_volume_A": 0.16, "work_of_separation_J_m2": 4.35, "roomiest_hole_radius_A": 2.01, "roomiest_hole_radius_in_the_bulk_A": 1.9, "repeat_in_coincidence_cells": 1, "found_by": "A search of 1,774 trials on interatomic potentials, ranked by the learned PET-MAD, varied the grains' slide, the boundary's number of atoms and its repeat, at the crystal's composition. r²SCAN relaxed the lowest candidates, and this is the lowest of those that ended soundly, or the simplest that ties with it. Another form lies within 3% of its energy."}, "in_the_perfect_crystal": [{"form": "in place of Rh", "r²SCAN": {"site_without_the_guest": {"neighbours": "12 Rh at a mean 2.69 Å", "Voronoi_volume_A3": 13.7}, "guest_to_neighbours_A": {"Rh": [2.67, 2.67, 2.67, 2.67, 2.67, 2.67, 2.67, 2.67, 2.67, 2.67, 2.67, 2.67]}, "guest_Voronoi_volume_A3": 13.4, "largest_move_of_the_host_A": 0.02, "guest_Bader_charge_e": 0.26, "guest_Hirshfeld_moment_muB": 0.87}, "PBEsol": {"guest_Hirshfeld_moment_muB": 0.0}, "RPBE": {"guest_Hirshfeld_moment_muB": 0.0}}], "at_the_boundary": [{"form": "in place of Rh, 3.2 Å from the plane (the tightest site)", "such_places_per_nm2": 6.53, "r²SCAN": {"site_without_the_guest": {"neighbours": "11 Rh at a mean 2.64 Å", "Voronoi_volume_A3": 13.6}, "guest_to_neighbours_A": {"Rh": [2.52, 2.59, 2.59, 2.6, 2.6, 2.61, 2.61, 2.61, 2.65, 2.68, 2.69]}, "guest_Voronoi_volume_A3": 13.2, "largest_move_of_the_host_A": 0.06, "guest_Bader_charge_e": 0.23, "guest_Hirshfeld_moment_muB": 0.68, "segregation_energy_eV": -0.21}, "PBEsol": {"guest_Hirshfeld_moment_muB": 0.0}, "RPBE": {"guest_Hirshfeld_moment_muB": 0.0}}, {"form": "in place of Rh, 2.2 Å from the plane", "such_places_per_nm2": 6.53, "r²SCAN": {"site_without_the_guest": {"neighbours": "11 Rh at a mean 2.65 Å", "Voronoi_volume_A3": 13.7}, "guest_to_neighbours_A": {"Rh": [2.53, 2.57, 2.59, 2.61, 2.61, 2.63, 2.63, 2.65, 2.65, 2.68, 2.68]}, "guest_Voronoi_volume_A3": 13.3, "largest_move_of_the_host_A": 0.05, "guest_Bader_charge_e": 0.26, "guest_Hirshfeld_moment_muB": 0.84, "segregation_energy_eV": -0.2}}, {"form": "in place of Rh, 1.7 Å from the plane", "such_places_per_nm2": 6.53, "r²SCAN": {"site_without_the_guest": {"neighbours": "12 Rh at a mean 2.69 Å", "Voronoi_volume_A3": 13.7}, "guest_to_neighbours_A": {"Rh": [2.56, 2.56, 2.58, 2.58, 2.63, 2.63, 2.68, 2.68, 2.69, 2.69, 2.79, 2.91]}, "guest_Voronoi_volume_A3": 13.3, "largest_move_of_the_host_A": 0.06, "guest_Bader_charge_e": 0.22, "guest_Hirshfeld_moment_muB": 0.71, "segregation_energy_eV": -0.19}}, {"form": "in place of Rh, 0.7 Å from the plane", "such_places_per_nm2": 6.53, "r²SCAN": {"site_without_the_guest": {"neighbours": "11 Rh at a mean 2.67 Å", "Voronoi_volume_A3": 13.9}, "guest_to_neighbours_A": {"Rh": [2.54, 2.55, 2.55, 2.57, 2.58, 2.58, 2.67, 2.67, 2.69, 2.69, 3.0]}, "guest_Voronoi_volume_A3": 13.5, "largest_move_of_the_host_A": 0.05, "guest_Bader_charge_e": 0.24, "guest_Hirshfeld_moment_muB": 0.78, "segregation_energy_eV": -0.16}}, {"form": "in place of Rh, on the plane", "such_places_per_nm2": 6.53, "r²SCAN": {"site_without_the_guest": {"neighbours": "12 Rh at a mean 2.71 Å", "Voronoi_volume_A3": 14.0}, "guest_to_neighbours_A": {"Rh": [2.55, 2.55, 2.57, 2.57, 2.65, 2.65, 2.7, 2.7, 2.82, 2.82, 2.84, 2.84]}, "guest_Voronoi_volume_A3": 13.6, "largest_move_of_the_host_A": 0.05, "guest_Bader_charge_e": 0.23, "guest_Hirshfeld_moment_muB": 0.76, "segregation_energy_eV": -0.11}}, {"form": "in place of Rh, 1.1 Å from the plane", "such_places_per_nm2": 6.53, "r²SCAN": {"site_without_the_guest": {"neighbours": "12 Rh at a mean 2.72 Å", "Voronoi_volume_A3": 14.1}, "guest_to_neighbours_A": {"Rh": [2.53, 2.53, 2.57, 2.62, 2.62, 2.67, 2.67, 2.76, 2.76, 2.89, 2.89, 2.96]}, "guest_Voronoi_volume_A3": 13.8, "largest_move_of_the_host_A": 0.05, "guest_Bader_charge_e": 0.28, "guest_Hirshfeld_moment_muB": 0.93, "segregation_energy_eV": -0.07}}, {"form": "in place of Rh, 2.2 Å from the plane (the roomiest site)", "such_places_per_nm2": 6.53, "r²SCAN": {"site_without_the_guest": {"neighbours": "13 Rh at a mean 2.81 Å", "Voronoi_volume_A3": 15.2}, "guest_to_neighbours_A": {"Rh": [2.64, 2.64, 2.73, 2.79, 2.79, 2.79, 2.82, 2.82, 2.82, 2.82, 2.86, 2.86, 3.02]}, "guest_Voronoi_volume_A3": 15.0, "largest_move_of_the_host_A": 0.05, "guest_Bader_charge_e": 0.35, "guest_Hirshfeld_moment_muB": 1.08, "segregation_energy_eV": 0.05}}], "lowest_form": {"segregation_energy_eV": {"r²SCAN": -0.21, "PBEsol": -0.26, "RPBE": -0.21}, "agreement": "The methods agree on the sign. In r²SCAN, PBEsol and RPBE the boundary binds the guest. They span 0.05 eV, or 19% of the largest."}, "cohesion": {"method": "The cell is parted at the weakest cut that was found for the clean boundary (others may be as weak) by 13 Å of vacuum, with a dipole correction, and relaxed. The change in the work of separation is the guest's energy on the faces less that in its lowest form at the boundary (Rice and Wang's measure), so a positive one strengthens it and a negative one embrittles it. This is ideal brittle parting, with no plasticity, and it matters only as far as the guest gathers there. r²SCAN relaxed 6 of the potential's forms on the faces.", "lab_check": "This sort passed its lab check, of the sign of a guest's effect on cohesion in metals. Most of those measurements are loose, and the size of the change is unchecked.", "doubts": ["Some of these results are doubtful; see the notes after them."], "with_the_guest_in_its_lowest_form_on_or_just_under_either_face": {"form": "in place of Rh, in the outermost plane of a face", "r²SCAN": {"site_without_the_guest": {"neighbours": "7 Rh at a mean 2.66 Å"}, "guest_to_neighbours_A": {"Rh": [2.48, 2.48, 2.57, 2.57, 2.68, 2.68, 2.9]}, "largest_move_of_the_host_A": 0.04, "guest_Bader_charge_e": 0.19, "guest_Hirshfeld_moment_muB": 1.08, "change_in_work_function_eV": -0.05, "segregation_energy_eV": -0.35}, "PBEsol": {"guest_Hirshfeld_moment_muB": 0.0}, "RPBE": {"guest_Hirshfeld_moment_muB": 0.56}, "change_in_work_of_separation_eV_per_guest": {"r²SCAN": -0.13, "PBEsol": -0.05, "RPBE": -0.05}, "at_this_coverage": {"r²SCAN": {"J_m2": -0.02, "percent_of_the_clean_work": -0.4}}, "agreement": "In r²SCAN it lowers the work of separation of the boundary. In PBEsol and RPBE the value is within 0.05 eV of zero. They span 0.08 eV, or 62% of the largest."}, "with_the_guest_left_where_that_cut_finds_it": "That cut misses the guest, which stays 4.0 Å under a face.", "notes_on_the_results": {"doubts": ["In r²SCAN, on the faces, the cell without the guest is magnetic, which may be an artefact.", "So its faces are metastable, and the value of a guest that disturbs them is unsure by up to about 0.5 eV."]}}, "structure": {"about": "The lowest form at the boundary, relaxed in r²SCAN, in Å, from the guest outwards. The boundary is normal to z.", "cell": [[10.75, 0.0, 0.0], [5.375, 11.402, 0.0], [0.0, 0.0, 24.504]], "atoms": "Ni 0.00 0.00 0.00; Rh 0.00 0.38 2.49; Rh -1.33 -0.70 -2.11; Rh 1.33 -0.70 -2.11; Rh -1.34 -1.68 1.46; Rh 1.34 -1.68 1.46; Rh 0.00 2.42 0.96; Rh -1.33 1.88 -1.22; Rh 1.33 1.88 -1.22; Rh 0.00 -2.57 -0.64; Rh -2.68 0.01 0.00; Rh 2.68 0.01 0.00; Rh 0.00 1.20 -3.41; Rh -2.69 0.39 2.54; Rh 2.69 0.39 2.54; Rh -2.68 2.45 0.97; Rh 2.69 2.45 0.97; Rh -2.68 -2.59 -0.64; Rh 2.68 -2.59 -0.64; Rh 1.34 2.52 3.27; Rh -1.34 2.52 3.27; Rh 0.00 -3.16 3.13; Rh -2.68 1.19 -3.42; Rh 2.68 1.19 -3.42; Rh -1.34 -3.18 -2.92; Rh 1.34 -3.18 -2.92; Rh 0.00 3.84 -2.41; Rh 0.00 -1.31 -4.39; Rh -1.34 -0.94 4.28; Rh 1.34 -0.94 4.28; Rh -4.03 -0.71 -2.12; Rh 4.03 -0.71 -2.12; Rh -4.03 -1.70 1.48; Rh 4.03 -1.70 1.48; Rh -4.03 1.91 -1.24; Rh 4.03 1.91 -1.24; Rh -1.34 4.45 -0.16; Rh 1.34 4.45 -0.16; Rh -1.34 -4.44 0.99; Rh 1.35 -4.45 0.99; Rh 0.00 4.71 2.14; Rh 2.68 -3.16 3.13; Rh -2.68 -3.16 3.13; Rh 0.00 -5.04 -1.43; Rh -2.68 3.84 -2.41; Rh 2.68 3.84 -2.41; Rh 2.69 -1.30 -4.39; Rh -2.69 -1.30 -4.39; Rh 5.38 0.01 0.01; Rh 0.00 1.26 5.43; Rh 1.34 3.14 -4.60; Rh -1.34 3.14 -4.60; Rh 4.03 2.53 3.27; Rh -4.03 2.53 3.27; Rh -2.69 4.74 2.13; Rh 2.69 4.74 2.13; Rh -1.34 0.59 -5.67; Rh 1.34 0.59 -5.67; Rh -2.69 -5.05 -1.44; Rh 2.69 -5.05 -1.44; Rh -4.03 -3.18 -2.92; Rh -4.03 -0.95 4.29; Rh 4.03 -0.95 4.29; Rh 5.38 0.39 2.55; Rh 5.38 2.45 0.97; Rh -5.37 -2.60 -0.64; Rh 4.03 4.45 -0.17; Rh -4.03 -4.45 0.98; Rh -2.69 1.26 5.43; Rh 2.69 1.26 5.43; Rh 0.00 4.00 4.92; Rh 0.00 -3.76 -5.20; Rh -1.34 -3.24 5.44; Rh 1.34 -3.24 5.44; Rh 5.38 1.20 -3.42; Rh -1.34 -5.30 3.86; Rh 1.34 -5.30 3.86; Rh 0.00 -1.24 6.58; Rh 4.03 3.14 -4.60; Rh 2.69 4.01 4.92; Rh -2.69 4.00 4.92; Rh -1.35 -5.66 -3.71; Rh 1.35 -5.66 -3.71; Rh 2.69 -3.77 -5.20; Rh -2.69 -3.77 -5.20; Rh -4.03 0.60 -5.67; Rh -5.38 -3.16 3.14; Rh 4.03 0.60 -5.67; Rh 5.38 3.86 -2.41; Rh -5.38 -1.30 -4.39; Rh 1.34 -1.91 -6.82; Rh -1.34 -1.91 -6.82; Rh -2.69 -1.24 6.58; Rh 2.69 -1.24 6.58; Rh 0.00 2.60 -6.81; Rh 5.38 4.75 2.13; Rh -4.03 -3.24 5.44; Rh -5.37 -5.06 -1.44; Rh -4.03 -5.30 3.85; Rh 0.00 5.03 -5.85; Rh 5.38 1.26 5.43; Rh 2.69 2.60 -6.81; Rh -2.69 2.60 -6.81; Rh -1.34 3.11 7.04; Rh 1.34 3.11 7.04; Rh -4.03 -5.65 -3.71; Rh 0.00 0.30 -7.97; Rh -6.72 -3.18 -2.92; Rh -1.34 0.65 7.85; Rh 1.34 0.65 7.85; Rh 6.72 4.45 -0.17; Rh -6.72 -4.45 0.98; Rh 4.03 -1.90 -6.81; Rh -4.03 -1.90 -6.81; Rh -2.69 5.03 -5.85; Rh 2.69 5.03 -5.85; Rh 5.37 4.01 4.92; Rh -5.37 -3.76 -5.20; Rh -2.69 0.30 -7.97; Rh 2.69 0.30 -7.97; Rh 0.00 -3.79 7.64; Rh -5.37 -1.24 6.58; Rh -1.34 -5.68 6.40; Rh 1.34 -5.68 6.40; Rh 4.03 3.11 7.04; Rh 6.72 3.14 -4.60; Rh -1.34 -4.65 -7.32; Rh 1.34 -4.65 -7.32; Rh 4.03 0.65 7.85; Rh -4.03 0.65 7.85; Rh -2.69 -3.79 7.64; Rh 2.69 -3.79 7.64; Rh 5.37 2.60 -6.80; Rh -1.34 -1.85 8.83; Rh 1.34 -1.85 8.83; Rh -6.72 -3.24 5.44; Rh -6.72 -5.30 3.85; Rh 5.38 5.04 -5.85; Rh -4.03 -5.68 6.39; Rh 0.00 -3.18 -8.98; Rh -6.72 -5.65 -3.71; Rh -1.34 2.52 -9.11; Rh 1.34 2.52 -9.11; Rh -4.03 -4.65 -7.32; Rh 0.00 4.66 -8.39; Rh 5.38 0.30 -7.97; Rh 0.00 2.53 9.33; Rh -1.34 -1.04 -9.70; Rh 1.34 -1.04 -9.70; Rh -4.03 -1.85 8.83; Rh 4.03 -1.85 8.83; Rh 0.00 5.00 8.53; Rh -2.69 -3.18 -8.98; Rh 2.69 -3.18 -8.98; Rh -2.69 4.66 -8.39; Rh 2.69 4.66 -8.39; Rh 2.69 2.53 9.33; Rh -2.69 2.53 9.33; Rh -5.37 -3.79 7.64; Rh 0.00 0.06 10.13; Rh 6.72 3.11 7.04; Rh 2.69 5.00 8.53; Rh -2.69 5.00 8.53; Rh -4.03 2.52 -9.11; Rh 4.03 2.52 -9.11; Rh -2.69 0.06 10.13; Rh 2.69 0.06 10.13; Rh -4.03 -1.04 -9.70; Rh 4.03 -1.04 -9.70; Rh 0.00 1.05 -10.77; Rh -6.72 -5.68 6.39; Rh 1.34 -4.50 9.83; Rh -1.34 -4.50 9.83; Rh -5.37 -3.18 -8.98; Rh -6.72 -4.65 -7.32; Rh 5.38 4.66 -8.39; Rh 5.38 2.53 9.33; Rh -2.69 1.05 -10.77; Rh 2.69 1.05 -10.77; Rh 5.37 5.00 8.53; Rh 0.00 -2.56 11.01; Rh 5.38 0.06 10.13; Rh -4.03 -4.50 9.83; Rh -1.34 -5.40 -10.13; Rh 1.34 -5.40 -10.13; Rh 2.69 -2.56 11.01; Rh -2.69 -2.56 11.01; Rh -1.34 4.40 10.80; Rh 1.34 4.40 10.80; Rh -1.34 -3.10 -11.29; Rh 1.34 -3.10 -11.29; Rh 1.34 1.94 11.61; Rh -1.34 1.94 11.61; Rh 0.00 3.80 -11.27; Rh 5.38 1.05 -10.77; Rh -4.03 -5.40 -10.13; Rh 2.69 3.80 -11.27; Rh -2.69 3.80 -11.27; Rh 1.34 -0.66 -12.24; Rh -1.34 -0.66 -12.24; Rh 4.03 4.40 10.80; Rh -4.03 -3.10 -11.29; Rh 4.03 1.94 11.61; Rh -4.03 1.94 11.61; Rh -5.37 -2.56 11.01; Rh -6.72 -4.50 9.83; Rh 4.03 -0.66 -12.24; Rh -4.03 -0.66 -12.24; Rh 5.37 3.80 -11.27; Rh 0.00 -5.10 12.08; Rh -6.72 -5.40 -10.13; Rh 2.69 -5.10 12.08; Rh -2.69 -5.10 12.08; Rh 6.72 4.40 10.80; Rh -6.72 -3.10 -11.29; Rh -5.38 -5.10 12.08"}, "run_times": ["relaxations with the learned potential PET-MAD, which propose the guest's sites, 3 runs (108 to 216 atoms): 131 to 400 s each on 16 vCPUs (AMD EPYC).", "r²SCAN relaxation, 3 runs (108 to 109 atoms): 153 to 916 s each on 8 vCPUs (AMD EPYC).", "r²SCAN single point, with a search for lower electronic states, in the DFT code (108 atoms): 36 s on one H200.", "r²SCAN single point, with a search for lower electronic states, in the DFT code (108 atoms): 611 s on 16 vCPUs (AMD EPYC).", "PBEsol stresses of the perfect crystal, for its lattice, in the DFT code (1 atoms): 6 s on 16 vCPUs (AMD EPYC).", "PBEsol single point, with a search for lower electronic states, in the DFT code (108 atoms): 27 s on one H200.", "PBEsol single point, with a search for lower electronic states, in the DFT code (108 atoms): 264 s on 8 vCPUs (AMD EPYC).", "RPBE stresses of the perfect crystal, for its lattice, in the DFT code (1 atoms): 5 s on 16 vCPUs (AMD EPYC).", "RPBE single point, with a search for lower electronic states, in the DFT code (108 atoms): 28 s on one H200.", "RPBE single point, with a search for lower electronic states, in the DFT code (108 atoms): 424 s on 8 vCPUs (AMD EPYC).", "r²SCAN relaxation, 2 runs (216 atoms): 488 to 700 s each on 16 vCPUs (Intel Xeon).", "r²SCAN relaxation, 7 runs (216 atoms): 528 to 1,183 s each on 32 vCPUs (AMD EPYC, AMD EPYC 9755, Intel Xeon).", "r²SCAN single point, with a search for lower electronic states, in the DFT code (216 atoms): 1,610 s on 32 vCPUs (AMD EPYC).", "r²SCAN single point, with a search for lower electronic states, in the DFT code, 11 runs (216 atoms): 76 to 510 s each on one H100.", "PBEsol single point, with a search for lower electronic states, in the DFT code, 5 runs (216 atoms): 38 to 72 s each on one H100.", "RPBE single point, with a search for lower electronic states, in the DFT code, 5 runs (216 atoms): 44 to 130 s each on one H100.", "r²SCAN relaxation, 8 runs (216 to 217 atoms): 64 to 79 s each on one H100."]}